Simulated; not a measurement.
{"material": "P4₁2₁2 SiO₂(100) on Pm-3m Ca₃BiN(110)", "family": "junctions of semiconductors and insulators", "design": {"substrate": "Ca3BiN", "film": "SiO2 P4_12_12", "fit": 1}, "method": "One abrupt interface between two stoichiometric slabs in vacuum, at 0 K, with the film strained to the substrate. Indices are on the axes of each space group's standard setting. Each crystal was relaxed beforehand in r²SCAN+rVV10 in VASP. The learned potential PET-MAD ranked its faces and endings, and with D3 chose the arrangement, and but for magnetic metals and some other magnets set the film's thinning and inner displacements and each slab's far face, which DFT holds as they are. r²SCAN+rVV10 in our DFT code (PAW, 480 eV, dipole correction) relaxed up to 6 Å on each side of the interface, and the same atoms of each slab alone, for up to three pairs of endings. The values are those of the pair with the highest work of separation less the cost of its two cuts, which is the potential's less what the bare slabs gain in DFT. That pair's bare film is then compared, by its shape, with a table, made once beforehand, of the substrates that this library's calculations relaxed for the same cut of its face. Here the most like of them lies clearly above the lowest in a cell that tiles this one, of those with no more paired anions. So the film is also started from that lowest slab, strained to fit, and relaxed and run in the same way as the search's. It ends 0.90 J/m² lower, so the work of separation, the film's bare levels and the dipole are that film's. The field that carries the film's band edges to the interface in the joined cell is still fitted with the search's own film. Band edges are those of the unstrained bulk crystals in HSE06, plus any spin–orbit shift, lined up by the atoms' potentials in each slab's middle, and followed to the interface along any field there. The spin–orbit shifts of Ca₃BiN are HSE06's own, on that build. They're how far the whole zone's edges move, against the mean potential, when the coupling is turned on.", "check_against_measurements": {"summary": "The valence offsets were compared with published measurements on 103 pairs, whatever face was measured, and the conduction offsets on 40, many of them derived from measured gaps. They were 0.91 and 0.93 eV off (root mean square). Half of the valence offsets were within 0.38 eV, but 19 missed by over 1 eV, and the worst by 3.9 eV. Sorted afterwards, those with a face that is said to be made neutral by a partly filled plane, or with a warning of a field, did no better than predicting no change, and those with a gap of over 6 eV were about 1.2 eV off. The work and the dipole are unchecked. About a fifth of the library was added after this comparison: most of its magnets, ordered alloys and semimetals, every crystal of over 24 atoms, and those with Pr, Nd or a noble gas.", "properties": {"valence offset": {"bar": "missed, with a mean error in a change of 0.92 eV, against a bar of 0.35 and 1.76 for predicting no change", "least_change_taken_as_resolved": "0.95 eV"}, "conduction offset": {"bar": "missed, with a mean error in a change of 0.70 eV, against a bar of 0.35 and 1.42 for predicting no change", "least_change_taken_as_resolved": "0.95 eV"}}}, "warnings": ["Nothing tests how far the two crystals would react in time, or whether this interface could be grown. Other faces, endings or oxygen contents can give very different values."], "caution": "Some of these results are doubtful; see the notes after them.", "substrate": {"formula": "Ca3BiN", "space_group": "Pm-3m", "lattice_lengths_A": [4.877, 4.877, 4.877], "face": "(110)", "cells_in_the_ending": 1, "outer_planes_before_relaxing": "Ca, CaBiN at 1.7 Å (the cut goes through a plane of Ca₂, and leaves it partly filled, with Ca)", "on_the_relaxed_bare_face": "each element's outermost atom lies at a depth of 0.0 Å for Ca, 1.3 Å for Bi and 1.4 Å for N", "hse06_gap_eV": 0.6, "r2scan_rvv10_gap_without_spin_orbit_coupling_eV": 0.7, "spin_orbit_coupling_included": true, "bare_ionisation_energy_eV": 1.73, "bare_electron_affinity_eV": 1.13}, "film": {"formula": "SiO2", "space_group": "P4_12_12", "lattice_lengths_A": [4.954, 4.954, 6.855], "face": "(100)", "cells_in_the_ending": 1, "outer_planes_before_relaxing": "O, SiO at 0.5 Å, SiO at 0.8 Å, O at 1.3 Å", "on_the_relaxed_bare_face": "each element's outermost atom lies at a depth of 0.0 Å for O and 1.1 Å for Si", "note": "The lattice lengths are the unstrained crystal's, and the bare levels the strained film's.", "hse06_gap_eV": 7.56, "r2scan_rvv10_gap_without_spin_orbit_coupling_eV": 6.27, "spin_orbit_coupling_included": false, "bare_ionisation_energy_eV": null, "bare_electron_affinity_eV": null}, "fit": "1 cell of SiO₂(100) on 1 of Ca₃BiN(110), with [010] along [001], in 33.6 Å² and 83 atoms; the film is strained by +0.6% and −1.6% in the plane and −0.1% along its normal", "values": {"valence_offset_eV": -5.04, "conduction_offset_eV": 1.91, "work_of_separation_J_per_m2": null, "shortest_distance_across_A": 1.67, "interface_dipole_eV": null, "alignment": "straddling (type I), with the lower conduction edge in Ca₃BiN and the higher valence edge in Ca₃BiN"}, "standard_errors": {}, "definitions": {"valence_offset_eV": "The film's valence edge less the substrate's.", "conduction_offset_eV": "The film's conduction edge less the substrate's.", "work_of_separation_J_per_m2": "The energy to part the interface into two relaxed slabs, with the film still strained.", "shortest_distance_across_A": "The shortest distance between an atom of the substrate and one of the film.", "interface_dipole_eV": "How far joining raises the film's levels against the substrate's, from where a common vacuum level puts them."}, "search": ["Ca₃BiN ends, before relaxing and in one cell of its face, in Ca, CaBiN at 1.7 Å (the cut goes through a plane of Ca₂, and leaves it partly filled, with Ca)", "SiO₂ ends, before relaxing and in one cell of its face, in O, SiO at 0.5 Å, SiO at 0.8 Å, O at 1.3 Å", "SiO₂ is chiral, and the search may have laid it in either hand"], "other_endings": [], "bonding": "shortest distance across 1.67 Å (Si–N, the film's atom first); contacts within 1.17 times their covalent radii and 0.7 Å of both atoms' shortest: Si–N 3.0 per nm² at 1.67 Å, O–Ca 11.9 per nm² at 2.30–2.69 Å", "structure": {"cell_A": [[4.877, 0.0, 0.0], [0.0, 6.897, 0.0], [0.0, 0.0, 56.0]], "symbols": "Ca Ca Bi N Ca Ca Ca Bi N Ca Ca Ca Bi N Ca Ca Ca Bi N Ca Ca Ca Bi N Ca Ca Ca Bi N Ca Ca Ca Bi N Ca O Si O O Si O O Si O O Si O O Si O O Si O O Si O O Si O O Si O O Si O O Si O O Si O O Si O O Si O O Si O O Si O", "substrate_atoms": 35, "positions_from_the_learned_potential_A": [[2.44, 5.34, 6.63], [0.0, 3.28, 7.95], [4.87, 6.81, 7.99], [2.43, 3.6, 7.99], [2.44, 1.62, 9.52], [2.44, 5.09, 9.82], [0.0, 0.01, 11.41], [4.87, 3.4, 11.42], [2.44, 0.01, 11.42], [2.44, 5.17, 13.11], [2.44, 1.72, 13.11], [0.0, 3.45, 14.84], [0.0, 0.0, 14.84], [2.44, 3.45, 14.84], [2.44, 1.72, 16.56], [2.44, 5.17, 16.56], [0.0, 0.0, 18.29], [0.0, 3.45, 18.29], [2.44, 0.0, 18.29], [2.44, 5.17, 20.01], [2.44, 1.72, 20.01], [0.0, 3.45, 21.74], [0.0, 0.0, 21.74], [2.44, 3.45, 21.74], [2.44, 1.72, 23.46], [2.44, 5.17, 23.46], [4.88, 6.88, 25.06], [4.88, 3.46, 25.24], [2.43, 0.0, 25.12], [2.45, 5.25, 26.98], [2.44, 1.62, 26.85], [0.01, 3.56, 29.03], [4.87, 0.08, 28.19], [2.48, 3.86, 29.37], [2.42, 6.42, 30.5], [2.51, 3.5, 49.37], [0.57, 6.48, 48.46], [2.07, 6.21, 48.79], [4.45, 5.32, 48.66], [2.88, 4.72, 48.53], [0.1, 1.02, 48.02], [2.67, 4.6, 46.89], [4.71, 1.59, 46.5], [3.18, 1.99, 46.31], [0.75, 2.87, 46.2], [2.29, 3.32, 46.0], [0.22, 0.29, 45.6], [2.51, 3.73, 44.45], [0.42, 6.72, 44.06], [1.96, 6.28, 43.84], [4.4, 5.43, 43.72], [2.86, 4.99, 43.51], [0.07, 1.09, 43.11], [2.65, 4.53, 41.98], [4.73, 1.54, 41.58], [3.2, 1.98, 41.37], [0.76, 2.84, 41.24], [2.29, 3.27, 41.03], [0.21, 0.28, 40.64], [2.51, 3.73, 39.5], [0.42, 6.72, 39.11], [1.96, 6.28, 38.89], [4.4, 5.43, 38.77], [2.86, 4.99, 38.56], [0.07, 1.09, 38.16], [2.65, 4.53, 37.03], [4.73, 1.54, 36.63], [3.2, 1.98, 36.42], [0.76, 2.84, 36.3], [2.29, 3.27, 36.08], [0.23, 0.25, 35.72], [2.47, 3.76, 34.54], [0.35, 6.82, 34.15], [1.85, 6.31, 33.77], [4.28, 5.56, 33.78], [2.79, 5.0, 33.59], [4.86, 1.35, 33.44], [2.64, 4.49, 32.02], [4.77, 1.48, 31.82], [3.22, 1.9, 31.36], [0.76, 2.77, 31.23], [2.33, 3.26, 30.92], [0.31, 0.06, 31.26]], "relaxed_positions_A": [[2.44, 5.34, 6.63], [0.0, 3.28, 7.95], [4.87, 6.81, 7.99], [2.43, 3.6, 7.99], [2.44, 1.62, 9.52], [2.44, 5.09, 9.82], [0.0, 0.01, 11.41], [4.87, 3.4, 11.42], [2.44, 0.01, 11.42], [2.44, 5.17, 13.11], [2.44, 1.72, 13.11], [0.0, 3.45, 14.84], [0.0, 0.0, 14.84], [2.44, 3.45, 14.84], [2.44, 1.72, 16.56], [2.44, 5.17, 16.56], [0.0, 0.0, 18.29], [0.0, 3.45, 18.29], [2.44, 0.0, 18.29], [2.44, 5.17, 20.01], [2.44, 1.72, 20.01], [0.0, 3.45, 21.74], [0.0, 0.0, 21.74], [2.44, 3.45, 21.74], [2.44, 1.72, 23.46], [2.44, 5.17, 23.46], [4.88, 6.89, 25.09], [4.88, 3.47, 25.28], [2.44, 0.01, 25.14], [2.44, 5.29, 26.95], [2.44, 1.63, 26.86], [0.01, 3.58, 29.01], [4.87, 0.1, 28.25], [2.48, 3.86, 29.39], [2.4, 6.37, 30.47], [2.5, 3.48, 49.36], [0.56, 6.46, 48.45], [2.06, 6.19, 48.78], [4.44, 5.29, 48.65], [2.87, 4.7, 48.53], [0.09, 1.0, 48.02], [2.66, 4.58, 46.88], [4.7, 1.57, 46.49], [3.17, 1.97, 46.31], [0.74, 2.85, 46.2], [2.28, 3.29, 45.99], [0.21, 0.27, 45.59], [2.5, 3.71, 44.45], [0.41, 6.7, 44.05], [1.95, 6.26, 43.84], [4.39, 5.41, 43.72], [2.85, 4.97, 43.5], [0.06, 1.07, 43.11], [2.64, 4.51, 41.97], [4.72, 1.52, 41.57], [3.19, 1.96, 41.36], [0.75, 2.82, 41.24], [2.28, 3.25, 41.03], [0.2, 0.26, 40.63], [2.5, 3.71, 39.5], [0.41, 6.7, 39.1], [1.95, 6.26, 38.89], [4.39, 5.41, 38.77], [2.85, 4.97, 38.55], [0.06, 1.07, 38.16], [2.64, 4.51, 37.02], [4.72, 1.52, 36.62], [3.19, 1.96, 36.41], [0.75, 2.82, 36.29], [2.28, 3.25, 36.08], [0.23, 0.23, 35.73], [2.47, 3.74, 34.55], [0.35, 6.8, 34.15], [1.86, 6.29, 33.8], [4.29, 5.53, 33.8], [2.79, 4.98, 33.58], [4.86, 1.33, 33.44], [2.64, 4.46, 32.03], [4.77, 1.46, 31.81], [3.22, 1.88, 31.37], [0.76, 2.75, 31.23], [2.34, 3.23, 30.92], [0.33, 0.03, 31.29]], "largest_force_eV_per_A": 0.042}, "notes_on_the_results": {"warnings": ["Ca₃BiN's bare levels, and so the dipole, are those of its partly filled plane, and may be far from a real surface's. So may the line-up, where the crystals hardly bond.", "The joined cell has rearranged, moving an atom of Ca in Ca₃BiN by 1.2 Å, and another search could end elsewhere.", "Alone, the slab of SiO₂ has rearranged, moving an atom of O by 2.0 Å. Its bare levels are that slab's, and the work is measured against it.", "The joined cell is the search's own, and wasn't started again from the lower bare film, so it may not be the lowest. A lower one would have a higher work, and could have another line-up and dipole.", "The comparison with measurements had each search's own bare slabs and joined cell, so it doesn't test a work that is found this way.", "The comparison with measurements had no search of the whole zone, and took every spin–orbit shift from r²SCAN, so it doesn't test how the edges of Ca₃BiN are found here."], "why_null": "Values of bare_ionisation_energy_eV, bare_electron_affinity_eV, interface_dipole_eV and work_of_separation_J_per_m2 that aren't known to be sound are left out."}, "run_times": ["structure search with the learned potential PET-MAD and D3 (83 atoms): 171 s on 16 vCPUs (Intel Xeon).", "r²SCAN+rVV10 potentials and edges of a bulk crystal in our DFT code, 2 runs (5 to 12 atoms): 4 to 5 s each on 16 vCPUs (AMD EPYC).", "HSE06 band edges of a bulk crystal in our DFT code, 2 runs (5 to 12 atoms): 7 to 8 s each on 16 vCPUs (AMD EPYC).", "r²SCAN+rVV10 relaxation of a slab in our DFT code, 3 runs (35 to 83 atoms): 35 to 341 s each on 16 vCPUs (AMD EPYC).", "r²SCAN+rVV10 single point of a slab in our DFT code, 3 runs (35 to 83 atoms): 27 to 92 s each on 16 vCPUs (AMD EPYC).", "r²SCAN+rVV10 relaxation of the film that starts from the table's slab in our DFT code (48 atoms): 226 s on 16 vCPUs (Intel Xeon).", "r²SCAN+rVV10 single point of the film that starts from the table's slab in our DFT code (48 atoms): 30 s on 16 vCPUs (Intel Xeon).", "HSE06 band edges of Ca₃BiN, at listed points and over the zone, in our DFT code (5 atoms): 8 s on 16 vCPUs (AMD EPYC).", "HSE06 band edges of Ca₃BiN over the zone, without and with spin–orbit coupling, each started from r²SCAN, in our DFT code (5 atoms): 58 s on 16 vCPUs (Intel Xeon).", "HSE06 band edges of SiO₂, at listed points and over the zone, in our DFT code (12 atoms): 13 s on 16 vCPUs (AMD EPYC)."]}